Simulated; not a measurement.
{"formula": "CeMn2Al10", "space_group": "Cmcm", "property": "magnetic ground state among collinear orders", "method": {"name": "r²SCAN", "program": "dft", "known_error": "On compounds of Ce, Yb and the actinides in our tests, it told rightly whether a magnet has a net moment or is an antiferromagnet in 29 of 41, and gave moments to 30 of 43 that have no magnetic order. Its competing phases and elements may have used any of our builds. Put on one zero, their energies agreed within 0.13 meV per atom in nine of ten, but about one magnetic run in fifty ended in another state."}, "notes": ["The moments are spins alone, and a site's is that within a sphere whose radius is about 0.4 of its atom's shortest bond.", "A label such as Al1 counts that element's sites, in the structure's order.", "r²SCAN leaves the 4f electron of trivalent Ce at the Fermi level, which can make an insulator a metal. A partly filled 4f shell has several states in r²SCAN, and a calculation can end in one that is up to 0.1 eV per atom above the lowest.", "Plain r²SCAN's moments in the antiferromagnetic metals that we tested were about right where the measured ones are large, but 1 to 2 μB too high where those are about 2 μB or less. Plain r²SCAN also gives moments, small or large, to many metals that have no magnetic order.", "The moment on Ce is the spin alone, without the orbital moment, which opposes the spin and is usually larger."], "caution": "Some of these results are doubtful; see the notes after them.", "structure": {"cell": {"a": 9.024, "b": 10.285, "c": 9.126}, "sites": [["Ce", "4c", 0, 0.121, 0.25], ["Mn", "8d", 0.25, 0.25, 0], ["Al", "8e", 0.2289, 0, 0], ["Al", "8f", 0, 0.161, 0.599], ["Al", "8f", 0, 0.3777, 0.0494], ["Al", "8g", 0.1506, 0.6272, 0.25], ["Al", "8g", 0.2328, 0.3636, 0.25]], "relaxed_in": "r²SCAN", "starting_structure": "a guess, made by putting other elements into another crystal's structure, and relaxing or resizing it with learned potentials"}, "values": {"magnetic_order": "antiferromagnetic", "kind_of_order_is_decided_in_this_method": true, "net_moment_μB_per_formula_unit": 0.0, "site_moments_μB": {"Ce": [0.68, -0.68], "Mn": [2.51, -2.51], "Al1": [0.05, -0.05]}, "list_of_orders": [{"order": "the ground state's order (spins opposed in all of the Mn–Mn pairs at 4.50 Å, all at 4.54 Å, none at 5.13 Å, none of the Ce–Ce pairs at 5.17 Å and half of the Ce–Mn pairs at 3.46 Å)", "energy_meV_per_magnetic_atom": -42}, {"order": "spins opposed in all of the Mn–Mn pairs at 4.50 Å, none at 4.54 Å, none at 5.13 Å, none of the Ce–Ce pairs at 5.17 Å and half of the Ce–Mn pairs at 3.46 Å", "energy_meV_per_magnetic_atom": -16.0}, {"order": "spins opposed in none of the Mn–Mn pairs at 4.50 Å, all at 4.54 Å, none at 5.13 Å, none of the Ce–Ce pairs at 5.17 Å and half of the Ce–Mn pairs at 3.46 Å", "energy_meV_per_magnetic_atom": -15.9}, {"order": "Ce opposed to Mn (spins opposed in none of the Mn–Mn pairs at 4.50 Å, none at 4.54 Å, none at 5.13 Å, none of the Ce–Ce pairs at 5.17 Å and all of the Ce–Mn pairs at 3.46 Å) (0.9 μB on Ce and 2.0 μB on Mn)", "energy_meV_per_magnetic_atom": 0}]}, "ground_state": {"method": "r²SCAN", "program": "dft", "energy_above_hull_meV_per_atom": 0}, "notes_on_the_results": {"notes": ["By their coarse meshes of k-points, the list's energies can be several meV off.", "Mn spins are opposed in all of the Mn–Mn pairs at 4.51 Å and in all at 4.56 Å. Ce spins are parallel out to 5.20 Å, and opposed in all of the Ce–Ce pairs at 6.84 Å and in all at 6.94 Å.", "This is the lowest state found from 23 collinear starts. The list's distances and energies, per Ce or Mn atom, are from rougher runs with fewer k-points, on the structure relaxed from parallel spins. With the two compared states relaxed and with the full k-points, this state lies 49 meV per Ce or Mn atom below the state that parallel spins led to. Some spins of a parallel start turned over by themselves, so there is no relaxed parallel state to compare with. The list leaves out further states, from −15.1 up."]}}